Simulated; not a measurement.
{"material": "P6/mmm Li₃N(10-10) on P-1 Nb₂Se₉(010)", "family": "junctions of semiconductors and insulators", "design": {"substrate": "Nb2Se9", "film": "Li3N", "fit": 1}, "method": "One abrupt interface between two stoichiometric slabs in vacuum, at 0 K, with the film strained to the substrate. Indices are on the axes of each space group's standard setting. Each crystal was relaxed beforehand in r²SCAN+rVV10 in VASP. The learned potential PET-MAD ranked its faces and endings, and with D3 chose the arrangement, and but for magnetic metals and some other magnets set the film's thinning and inner displacements and each slab's far face, which DFT holds as they are. r²SCAN+rVV10 in our DFT code (PAW, 480 eV, dipole correction) relaxed up to 6 Å on each side of the interface, and the same atoms of each slab alone, for up to three pairs of endings. The values are those of the pair with the highest work of separation less the cost of its two cuts, which is the potential's less what the bare slabs gain in DFT. Band edges are those of the unstrained bulk crystals in HSE06, plus any spin–orbit shift from r²SCAN in VASP, lined up by the atoms' potentials in each slab's middle, and followed to the interface along any field there.", "check_against_measurements": {"summary": "The valence offsets were compared with published measurements on 103 pairs, whatever face was measured, and the conduction offsets on 40, many of them derived from measured gaps. They were 0.91 and 0.93 eV off (root mean square). Half of the valence offsets were within 0.38 eV, but 19 missed by over 1 eV, and the worst by 3.9 eV. Sorted afterwards, those with a face that is said to be made neutral by a partly filled plane, or with a warning of a field, did no better than predicting no change, and those with a gap of over 6 eV were about 1.2 eV off. The work and the dipole are unchecked. About a fifth of the library was added after this comparison: most of its magnets, ordered alloys and semimetals, every crystal of over 24 atoms, and those with Pr, Nd or a noble gas.", "properties": {"valence offset": {"bar": "missed, with a mean error in a change of 0.92 eV, against a bar of 0.35 and 1.76 for predicting no change", "least_change_taken_as_resolved": "0.95 eV"}, "conduction offset": {"bar": "missed, with a mean error in a change of 0.70 eV, against a bar of 0.35 and 1.42 for predicting no change", "least_change_taken_as_resolved": "0.95 eV"}}}, "warnings": ["Nothing tests how far the two crystals would react in time, or whether this interface could be grown. Other faces, endings or oxygen contents can give very different values."], "caution": "Some of these results are doubtful; see the notes after them.", "substrate": {"formula": "Nb2Se9", "space_group": "P-1", "lattice_lengths_A": [8.204, 8.385, 8.469], "face": "(010)", "cells_in_the_ending": 1, "outer_planes_before_relaxing": "Se, Se at 0.6 Å, NbSe at 1.0 Å, Se₄ at 2.4 Å", "on_the_relaxed_bare_face": "each element's outermost atom lies at a depth of 0.0 Å for Se and 1.6 Å for Nb", "hse06_gap_eV": 1.49, "r2scan_rvv10_gap_without_spin_orbit_coupling_eV": 0.92, "spin_orbit_coupling_included": true, "bare_ionisation_energy_eV": 5.81, "bare_electron_affinity_eV": 4.32}, "film": {"formula": "Li3N", "space_group": "P6/mmm", "lattice_lengths_A": [3.611, 3.611, 3.853], "face": "(10-10)", "cells_in_the_ending": 1, "outer_planes_before_relaxing": "Li, LiN at 1.0 Å, Li at 2.1 Å", "on_the_relaxed_bare_face": "each element's outermost atom lies at a depth of 0.0 Å for Li and 1.1 Å for N", "note": "The lattice lengths are the unstrained crystal's, and the bare levels the strained film's.", "hse06_gap_eV": 2.01, "r2scan_rvv10_gap_without_spin_orbit_coupling_eV": 1.44, "spin_orbit_coupling_included": false, "bare_ionisation_energy_eV": 3.29, "bare_electron_affinity_eV": 1.29}, "fit": "5 cells of Li₃N(10-10) on 1 of Nb₂Se₉(010), with [2-423] along [100], in 69.3 Å² and 226 atoms; the film is strained by +1.0% and −1.4% in the plane and +0.5% along its normal", "values": {"valence_offset_eV": -0.37, "conduction_offset_eV": 0.15, "work_of_separation_J_per_m2": 1.43, "shortest_distance_across_A": 1.92, "interface_dipole_eV": -2.89, "alignment": "between types I and II, as the two conduction edges are nearly level"}, "standard_errors": {}, "definitions": {"valence_offset_eV": "The film's valence edge less the substrate's.", "conduction_offset_eV": "The film's conduction edge less the substrate's.", "work_of_separation_J_per_m2": "The energy to part the interface into two relaxed slabs, with the film still strained.", "shortest_distance_across_A": "The shortest distance between an atom of the substrate and one of the film.", "interface_dipole_eV": "How far joining raises the film's levels against the substrate's, from where a common vacuum level puts them."}, "search": ["the learned potential PET-MAD, with D3's dispersion, relaxed 32 placings, and has a work of separation of 1.64 J/m² for this one", "Nb₂Se₉ ends, before relaxing and in one cell of its face, in Se, Se at 0.6 Å, NbSe at 1.0 Å, Se₄ at 2.4 Å", "Li₃N ends, before relaxing and in one cell of its face, in Li, LiN at 1.0 Å, Li at 2.1 Å"], "other_endings": [], "bonding": "shortest distance across 1.92 Å (N–Nb, the film's atom first); contacts within 1.17 times their covalent radii and 0.7 Å of both atoms' shortest: N–Nb 1.4 per nm² at 1.92 Å, N–Se 2.9 per nm² at 1.94–1.96 Å, Li–Se 30.3 per nm² at 2.35–2.84 Å, Li–Nb 1.4 per nm² at 2.56 Å", "structure": {"cell_A": [[8.204, 0.0, 0.0], [0.635, 8.445, 0.0], [0.0, 0.0, 64.0]], "symbols": "Se Se Nb Se Se Se Se Se Nb Se Se Se Se Nb Se Se Se Se Se Nb Se Se Se Se Nb Se Se Se Se Se Nb Se Se Se Se Nb Se Se Se Se Se Nb Se Se Se Se Nb Se Se Se Se Se Nb Se Se Se Se Nb Se Se Se Se Se Nb Se Se Li Li N Li Li Li N Li Li Li N Li Li Li N Li Li Li N Li Li Li N Li Li Li N Li Li Li N Li Li Li N Li Li Li N Li Li Li N Li Li Li N Li Li Li N Li Li Li N Li Li Li N Li Li Li N Li Li Li N Li Li Li N Li Li Li N Li Li Li N Li Li Li N Li Li Li N Li Li Li N Li Li Li N Li Li Li N Li Li Li N Li Li Li N Li Li Li N Li Li Li N Li Li Li N Li Li Li N Li Li Li N Li Li Li N Li Li Li N Li Li Li N Li Li Li N Li Li Li N Li Li Li N Li Li Li N Li Li Li N Li", "substrate_atoms": 66, "positions_from_the_learned_potential_A": [[5.92, 2.76, 7.56], [3.92, 5.5, 8.36], [6.36, 4.61, 9.21], [7.97, 2.73, 8.66], [6.46, 7.17, 9.47], [3.44, 0.72, 10.15], [2.56, 4.49, 10.0], [2.05, 7.99, 10.07], [4.15, 6.57, 10.78], [8.48, 5.78, 10.07], [5.46, 4.1, 11.36], [1.07, 2.54, 12.25], [6.91, 1.44, 12.34], [2.35, 0.2, 12.45], [5.19, 7.36, 13.14], [3.54, 2.41, 13.21], [3.22, 6.12, 13.22], [8.7, 8.07, 13.33], [7.02, 4.42, 14.47], [8.13, 2.04, 14.61], [2.5, 1.21, 14.97], [0.85, 4.33, 15.58], [6.04, 1.08, 15.93], [4.39, 4.2, 16.54], [6.97, 3.37, 16.9], [8.08, 0.99, 17.04], [7.03, 5.79, 18.17], [4.3, 7.73, 18.29], [3.35, 3.0, 18.3], [2.34, 6.49, 18.37], [4.53, 5.22, 19.08], [8.23, 3.97, 19.13], [5.81, 2.86, 19.27], [1.4, 1.2, 20.51], [7.2, 0.09, 20.64], [3.32, 7.29, 20.7], [5.51, 6.01, 21.41], [3.87, 1.06, 21.48], [3.55, 4.77, 21.49], [0.82, 6.71, 21.6], [7.35, 3.07, 22.74], [0.25, 0.69, 22.88], [3.46, 8.3, 23.23], [1.18, 2.98, 23.85], [7.0, 8.17, 24.19], [4.72, 2.85, 24.81], [7.3, 2.02, 25.17], [0.84, 8.08, 25.31], [7.36, 4.44, 26.44], [4.63, 6.38, 26.56], [3.67, 1.64, 26.56], [2.67, 5.19, 26.95], [4.93, 3.85, 27.3], [0.34, 2.63, 27.42], [6.24, 1.53, 27.53], [2.56, 8.21, 29.18], [7.54, 7.02, 29.63], [3.84, 5.87, 29.22], [6.11, 4.67, 29.49], [5.32, 8.03, 29.59], [4.09, 3.29, 29.66], [1.62, 5.3, 30.75], [7.23, 1.62, 31.03], [1.06, 8.06, 31.36], [4.97, 5.74, 32.07], [2.45, 1.23, 31.98], [2.26, 2.31, 56.44], [7.94, 1.46, 55.43], [0.68, 3.15, 55.38], [7.3, 4.0, 54.35], [0.67, 3.15, 53.32], [1.31, 0.61, 52.28], [2.25, 2.3, 52.28], [0.68, 3.15, 51.26], [2.25, 2.3, 50.2], [7.94, 1.46, 49.15], [0.68, 3.15, 49.15], [7.3, 3.99, 48.11], [0.68, 3.15, 47.06], [1.31, 0.61, 46.01], [2.25, 2.3, 46.01], [0.68, 3.15, 44.97], [2.25, 2.3, 43.91], [7.94, 1.46, 42.87], [0.68, 3.15, 42.87], [7.3, 3.99, 41.83], [0.68, 3.15, 40.77], [1.31, 0.61, 39.73], [2.25, 2.3, 39.73], [0.68, 3.15, 38.69], [2.25, 2.3, 37.63], [7.93, 1.46, 36.58], [0.71, 3.14, 36.63], [7.29, 4.05, 35.55], [0.74, 3.26, 34.55], [1.18, 0.65, 33.9], [2.16, 2.3, 33.61], [0.71, 3.09, 32.29], [4.15, 5.68, 56.44], [1.63, 4.84, 55.43], [2.57, 6.53, 55.38], [0.99, 7.38, 54.35], [2.57, 6.53, 53.32], [3.21, 3.99, 52.28], [4.15, 5.68, 52.28], [2.57, 6.53, 51.26], [4.15, 5.68, 50.2], [1.63, 4.83, 49.15], [2.57, 6.52, 49.15], [0.99, 7.37, 48.11], [2.57, 6.53, 47.06], [3.2, 3.99, 46.01], [4.15, 5.68, 46.01], [2.57, 6.53, 44.97], [4.15, 5.68, 43.91], [1.63, 4.83, 42.87], [2.57, 6.52, 42.87], [0.99, 7.37, 41.83], [2.57, 6.53, 40.77], [3.2, 3.99, 39.73], [4.15, 5.68, 39.73], [2.57, 6.53, 38.69], [4.15, 5.68, 37.63], [1.62, 4.82, 36.68], [2.52, 6.52, 36.56], [0.82, 7.27, 35.6], [2.42, 6.36, 34.57], [3.12, 4.01, 32.94], [3.97, 5.73, 33.71], [2.82, 6.55, 32.41], [5.41, 0.62, 56.44], [3.53, 8.22, 55.43], [3.83, 1.46, 55.38], [2.25, 2.31, 54.35], [3.83, 1.46, 53.32], [5.1, 7.37, 52.28], [5.41, 0.61, 52.28], [3.83, 1.46, 51.26], [5.41, 0.61, 50.2], [3.52, 8.21, 49.15], [3.83, 1.46, 49.15], [2.25, 2.3, 48.11], [3.83, 1.46, 47.06], [5.1, 7.37, 46.01], [5.41, 0.61, 46.01], [3.83, 1.46, 44.97], [5.41, 0.61, 43.91], [3.52, 8.21, 42.87], [3.83, 1.46, 42.87], [2.25, 2.3, 41.83], [3.83, 1.46, 40.77], [5.1, 7.37, 39.73], [5.41, 0.61, 39.73], [3.83, 1.46, 38.69], [5.41, 0.61, 37.63], [3.53, 8.22, 36.57], [3.84, 1.47, 36.63], [2.36, 2.33, 35.59], [3.91, 1.6, 34.26], [4.8, 7.59, 33.69], [5.37, 0.61, 33.58], [4.84, 1.39, 31.75], [7.31, 3.99, 56.44], [4.79, 3.15, 55.43], [5.73, 4.84, 55.38], [4.15, 5.69, 54.35], [5.72, 4.84, 53.32], [6.36, 2.3, 52.28], [7.3, 3.99, 52.28], [5.73, 4.84, 51.26], [7.3, 3.99, 50.2], [4.78, 3.15, 49.15], [5.73, 4.84, 49.15], [4.15, 5.68, 48.11], [5.73, 4.84, 47.06], [6.36, 2.3, 46.01], [7.3, 3.99, 46.01], [5.73, 4.84, 44.97], [7.3, 3.99, 43.91], [4.78, 3.15, 42.87], [5.73, 4.84, 42.87], [4.15, 5.68, 41.83], [5.73, 4.84, 40.77], [6.36, 2.3, 39.73], [7.3, 3.99, 39.73], [5.73, 4.84, 38.69], [7.3, 3.99, 37.63], [4.82, 3.13, 36.61], [5.72, 4.84, 36.64], [4.19, 5.57, 35.59], [5.79, 4.8, 34.19], [6.61, 2.15, 33.5], [7.47, 3.96, 33.6], [6.68, 4.0, 31.85], [1.0, 7.37, 56.44], [6.68, 6.53, 55.43], [7.62, 8.22, 55.38], [5.41, 0.62, 54.35], [7.62, 8.22, 53.32], [8.25, 5.68, 52.28], [0.99, 7.37, 52.28], [7.62, 8.21, 51.26], [0.99, 7.37, 50.2], [6.68, 6.52, 49.15], [7.62, 8.21, 49.15], [5.41, 0.61, 48.11], [7.62, 8.22, 47.06], [8.25, 5.68, 46.01], [0.99, 7.37, 46.01], [7.62, 8.21, 44.97], [0.99, 7.37, 43.91], [6.68, 6.52, 42.87], [7.62, 8.21, 42.87], [5.41, 0.61, 41.83], [7.62, 8.22, 40.77], [8.25, 5.68, 39.73], [0.99, 7.37, 39.73], [7.62, 8.21, 38.69], [0.99, 7.37, 37.63], [6.63, 6.53, 36.59], [7.64, 8.19, 36.58], [5.43, 0.65, 35.53], [7.52, 8.11, 34.18], [8.32, 5.6, 32.99], [0.99, 7.45, 33.2], [6.44, 7.86, 31.95]], "relaxed_positions_A": [[5.92, 2.76, 7.56], [3.92, 5.5, 8.36], [6.36, 4.61, 9.21], [7.97, 2.73, 8.66], [6.46, 7.17, 9.47], [3.44, 0.72, 10.15], [2.56, 4.49, 10.0], [2.05, 7.99, 10.07], [4.15, 6.57, 10.78], [8.48, 5.78, 10.07], [5.46, 4.1, 11.36], [1.07, 2.54, 12.25], [6.91, 1.44, 12.34], [2.35, 0.2, 12.45], [5.19, 7.36, 13.14], [3.54, 2.41, 13.21], [3.22, 6.12, 13.22], [8.7, 8.07, 13.33], [7.02, 4.42, 14.47], [8.13, 2.04, 14.61], [2.5, 1.21, 14.97], [0.85, 4.33, 15.58], [6.04, 1.08, 15.93], [4.39, 4.2, 16.54], [6.97, 3.37, 16.9], [8.08, 0.99, 17.04], [7.03, 5.79, 18.17], [4.3, 7.73, 18.29], [3.35, 3.0, 18.3], [2.34, 6.49, 18.37], [4.53, 5.22, 19.08], [8.23, 3.97, 19.13], [5.81, 2.86, 19.27], [1.4, 1.2, 20.51], [7.2, 0.09, 20.64], [3.32, 7.29, 20.7], [5.51, 6.01, 21.41], [3.87, 1.06, 21.48], [3.55, 4.77, 21.49], [0.82, 6.71, 21.6], [7.35, 3.07, 22.74], [0.25, 0.69, 22.88], [3.46, 8.3, 23.23], [1.18, 2.98, 23.85], [7.0, 8.17, 24.19], [4.72, 2.85, 24.81], [7.3, 2.02, 25.17], [0.84, 8.08, 25.31], [7.36, 4.44, 26.44], [4.63, 6.38, 26.56], [3.67, 1.64, 26.56], [2.66, 5.18, 26.93], [4.92, 3.84, 27.31], [0.35, 2.61, 27.4], [6.19, 1.53, 27.5], [2.47, 8.2, 29.2], [7.47, 7.12, 29.46], [3.77, 5.88, 29.24], [6.15, 4.85, 29.5], [5.17, 8.08, 29.59], [4.04, 3.3, 29.65], [1.54, 5.29, 30.76], [7.16, 1.6, 30.95], [0.98, 8.03, 31.36], [4.93, 5.63, 32.05], [2.38, 1.17, 31.98], [2.25, 2.28, 56.49], [7.93, 1.44, 55.48], [0.67, 3.13, 55.43], [7.3, 3.97, 54.4], [0.67, 3.13, 53.37], [1.3, 0.59, 52.33], [2.25, 2.28, 52.33], [0.67, 3.13, 51.31], [2.25, 2.28, 50.25], [7.93, 1.43, 49.21], [0.67, 3.12, 49.21], [7.29, 3.97, 48.17], [0.67, 3.13, 47.11], [1.3, 0.59, 46.06], [2.25, 2.28, 46.06], [0.67, 3.13, 45.02], [2.25, 2.28, 43.96], [7.93, 1.43, 42.92], [0.67, 3.12, 42.92], [7.29, 3.97, 41.88], [0.67, 3.13, 40.82], [1.3, 0.59, 39.78], [2.25, 2.28, 39.78], [0.67, 3.13, 38.74], [2.25, 2.28, 37.68], [7.91, 1.44, 36.61], [0.7, 3.11, 36.66], [7.28, 4.01, 35.58], [0.73, 3.23, 34.57], [1.11, 0.64, 33.93], [2.15, 2.24, 33.61], [0.67, 3.05, 32.28], [4.14, 5.66, 56.49], [1.62, 4.82, 55.48], [2.57, 6.51, 55.43], [0.99, 7.35, 54.4], [2.56, 6.51, 53.37], [3.2, 3.97, 52.33], [4.14, 5.66, 52.33], [2.56, 6.5, 51.31], [4.14, 5.66, 50.25], [1.62, 4.81, 49.21], [2.56, 6.5, 49.21], [0.99, 7.35, 48.17], [2.56, 6.5, 47.11], [3.2, 3.97, 46.06], [4.14, 5.66, 46.06], [2.56, 6.5, 45.02], [4.14, 5.66, 43.96], [1.62, 4.81, 42.92], [2.56, 6.5, 42.92], [0.99, 7.35, 41.88], [2.56, 6.5, 40.82], [3.2, 3.97, 39.78], [4.14, 5.66, 39.78], [2.56, 6.5, 38.74], [4.14, 5.66, 37.68], [1.61, 4.79, 36.7], [2.5, 6.5, 36.59], [0.81, 7.26, 35.67], [2.4, 6.32, 34.59], [3.1, 3.99, 32.96], [3.95, 5.73, 33.72], [2.8, 6.55, 32.4], [5.4, 0.59, 56.49], [3.52, 8.2, 55.48], [3.83, 1.44, 55.43], [2.25, 2.29, 54.4], [3.82, 1.44, 53.37], [5.09, 7.35, 52.33], [5.4, 0.59, 52.33], [3.82, 1.44, 51.31], [5.4, 0.59, 50.25], [3.51, 8.19, 49.21], [3.82, 1.43, 49.21], [2.24, 2.28, 48.17], [3.82, 1.44, 47.11], [5.09, 7.35, 46.06], [5.4, 0.59, 46.06], [3.82, 1.44, 45.02], [5.4, 0.59, 43.96], [3.51, 8.19, 42.92], [3.82, 1.43, 42.92], [2.24, 2.28, 41.88], [3.82, 1.44, 40.82], [5.09, 7.35, 39.78], [5.4, 0.59, 39.78], [3.82, 1.44, 38.74], [5.4, 0.59, 37.68], [3.51, 8.19, 36.59], [3.83, 1.44, 36.66], [2.33, 2.28, 35.64], [3.9, 1.55, 34.31], [4.76, 7.55, 33.67], [5.34, 0.55, 33.57], [4.78, 1.42, 31.75], [7.3, 3.97, 56.49], [4.78, 3.13, 55.48], [5.72, 4.82, 55.43], [4.14, 5.66, 54.4], [5.71, 4.82, 53.37], [6.35, 2.28, 52.33], [7.3, 3.97, 52.33], [5.72, 4.81, 51.31], [7.29, 3.97, 50.25], [4.77, 3.12, 49.21], [5.72, 4.81, 49.21], [4.14, 5.66, 48.17], [5.72, 4.81, 47.11], [6.35, 2.28, 46.06], [7.3, 3.97, 46.06], [5.72, 4.81, 45.02], [7.29, 3.97, 43.96], [4.77, 3.12, 42.92], [5.72, 4.81, 42.92], [4.14, 5.66, 41.88], [5.72, 4.81, 40.82], [6.35, 2.28, 39.78], [7.3, 3.97, 39.78], [5.72, 4.81, 38.74], [7.29, 3.97, 37.68], [4.81, 3.11, 36.63], [5.71, 4.82, 36.67], [4.19, 5.58, 35.62], [5.78, 4.77, 34.22], [6.6, 2.08, 33.46], [7.45, 3.91, 33.6], [6.65, 3.93, 31.83], [0.99, 7.35, 56.49], [6.67, 6.51, 55.48], [7.61, 8.2, 55.43], [5.4, 0.6, 54.4], [7.61, 8.2, 53.37], [8.25, 5.66, 52.33], [0.99, 7.35, 52.33], [7.61, 8.19, 51.31], [0.99, 7.35, 50.25], [6.67, 6.5, 49.21], [7.61, 8.19, 49.21], [5.4, 0.59, 48.17], [7.61, 8.19, 47.11], [8.24, 5.66, 46.06], [0.99, 7.35, 46.06], [7.61, 8.19, 45.02], [0.99, 7.35, 43.96], [6.67, 6.5, 42.92], [7.61, 8.19, 42.92], [5.4, 0.59, 41.88], [7.61, 8.19, 40.82], [8.24, 5.66, 39.78], [0.99, 7.35, 39.78], [7.61, 8.19, 38.74], [0.99, 7.35, 37.68], [6.62, 6.51, 36.61], [7.62, 8.17, 36.62], [5.42, 0.6, 35.56], [7.47, 8.03, 34.18], [8.3, 5.54, 32.98], [0.94, 7.44, 33.19], [6.36, 7.85, 31.9]], "largest_force_eV_per_A": 0.021}, "notes_on_the_results": {"warnings": ["The slab of Nb₂Se₉ carries a field, by which its levels are put 0.13 eV lower at the interface than in its middle. The values are less sure for that.", "Alone, the slab of Nb₂Se₉ has states deep in its gap, as a face that isn't fully reconstructed does. Its bare levels, the dipole and the work may therefore be far from a real surface's, and so may the line-up where the crystals hardly bond.", "The joined cell has next to no gap in r²SCAN, so the offsets depend on how the states there are filled.", "The joined cell has rearranged, moving an atom of Se in Nb₂Se₉ by 1.8 Å and an atom of Li in Li₃N by 1.4 Å, and another search could end elsewhere.", "The crystals have begun to react or mix, and the values include that. These atoms have lost at least half of their shortest bonds to their own crystal, and are bonded to the other: 1 Se of Nb₂Se₉ (from Se to Li) and 1 Se of Nb₂Se₉ (from Se to N)."]}, "run_times": ["structure search with the learned potential PET-MAD and D3 (226 atoms): 787 s on 16 vCPUs (Intel Xeon).", "r²SCAN+rVV10 potentials and edges of a bulk crystal in our DFT code, 2 runs (4 to 22 atoms): 4 to 24 s each on 16 vCPUs (AMD EPYC).", "HSE06 band edges of a bulk crystal in our DFT code (22 atoms): 25 s on 60 vCPUs (AMD EPYC).", "HSE06 band edges of a bulk crystal in our DFT code (4 atoms): 6 s on 16 vCPUs (AMD EPYC).", "r²SCAN+rVV10 relaxation of a slab in our DFT code, 3 runs (66 to 226 atoms): 42 to 743 s each on 16 vCPUs (AMD EPYC, Intel Xeon).", "r²SCAN+rVV10 single point of a slab in our DFT code, 3 runs (66 to 226 atoms): 132 to 1,012 s each on 16 vCPUs (AMD EPYC, Intel Xeon)."]}